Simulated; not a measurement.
{"series": "Adsorption of the compounds SiX4 on bare monoclinic HfO₂(-111)", "what_changes": "the ligands", "about": "These values are gathered from the members' own records, and the series may have further members that aren't given here. A pair of members is compared in the methods that have both. The methods disagree on it if two put it in opposite orders, each by more than any stated margin, and it's otherwise too close to tell if one is within that margin. Signs are counted likewise. A percentage is null where the mean size is within the margin. Agreement between methods doesn't show that they're right.", "quantities": [{"quantity": "adsorption energy, in eV", "methods_and_checks": ["Plane-wave PAW DFT, with one adsorbate in a periodic slab's cell. A learned potential proposed the poses, r²SCAN+rVV10 relaxed the best, and the other functionals took its lowest structure, which they relaxed again on metals and left as it was elsewhere, so another form may be lower in them. Each value is for the lowest structure found in which the adsorbate stays whole, counted from the clean slab and the free adsorbate, and is negative for binding. A member that reacted in every start, or in effect in its lowest structure, is missing. Reactions weren't searched for and no barrier was calculated, so a member with no remark on a lower product may be only metastable too. Members can also differ in their cell, as each one's coverage shows, and unlike surfaces in their slab's thickness and in how fully they're ended."], "members": [{"member": "SiH4", "note": "0.8 per nm²; Si bonded to the surface's O at 1.73 Å; the search also met a lower product of a reaction, at -0.92 eV in r²SCAN+rVV10; its class is unchecked against measurements", "r²SCAN+rVV10": -0.8, "rev-vdW-DF2": -0.51, "RPBE-D3": -0.36, "HSE06-D3": -0.94, "ωB97M-V": -0.79}, {"member": "SiF4", "note": "0.8 per nm²; Si bonded to the surface's O at 1.64 Å; the search also met a lower product of a reaction, at -2.41 eV in r²SCAN+rVV10; its class is unchecked against measurements", "r²SCAN+rVV10": -2.07, "rev-vdW-DF2": -1.61, "RPBE-D3": -1.24, "HSE06-D3": -2.0, "ωB97M-V": -2.14}, {"member": "SiCl4", "note": "0.8 per nm²; Cl bonded to the surface's Hf at 2.66 Å; the search also met a lower product of a reaction, at -2.96 eV in r²SCAN+rVV10; its class is unchecked against measurements", "r²SCAN+rVV10": -1.8, "rev-vdW-DF2": -1.46, "RPBE-D3": -1.17, "HSE06-D3": -2.06, "ωB97M-V": -1.92}, {"member": "SiBr4", "note": "0.8 per nm²; Br bonded to the surface's Hf at 2.81 Å, with 1 Hf–O bond of the slab opened; the search also met a lower product of a reaction, at -3.16 eV in r²SCAN+rVV10; its class is unchecked against measurements", "r²SCAN+rVV10": -1.35, "rev-vdW-DF2": -0.99, "RPBE-D3": -0.8, "HSE06-D3": -1.71, "ωB97M-V": -1.34}, {"member": "SiI4", "note": "0.8 per nm²; I bonded to the surface's Hf at 3.34 Å; the search also met a lower product of a reaction, at -3.31 eV in r²SCAN+rVV10; its class is unchecked against measurements", "r²SCAN+rVV10": -1.1, "rev-vdW-DF2": -0.86, "RPBE-D3": -0.85, "HSE06-D3": -1.49, "ωB97M-V": -1.19}, {"member": "SiMe4", "note": "0.8 per nm²; H partly bonded to the surface's Hf at 2.59 Å; its class is unchecked against measurements", "r²SCAN+rVV10": -0.7, "rev-vdW-DF2": -0.51, "RPBE-D3": -0.56, "HSE06-D3": -0.82, "ωB97M-V": -0.75}, {"member": "Si(OEt)4", "note": "0.8 per nm²; O bonded to the surface's Hf at 2.23 Å; its class is unchecked against measurements", "r²SCAN+rVV10": -3.37, "rev-vdW-DF2": -2.81, "RPBE-D3": -2.52, "HSE06-D3": -3.5, "ωB97M-V": -3.51}], "agreement": {"margin": 0.05, "all methods": {"on_each_member's_sign": {"agree": 7, "disagree": 0}, "on_each_pair's_order": {"agree": 18, "disagree": 2, "too_close_to_tell": 1}}, "rev-vdW-DF2 against r²SCAN+rVV10": {"on_each_member's_sign": {"agree": 7, "disagree": 0}, "on_each_pair's_order": {"agree": 20, "disagree": 0, "too_close_to_tell": 1}, "mean_difference": 0.349, "mean_absolute_difference_as_percent_of_the_mean_size": 21.8, "mean_absolute_difference_in_changes_between_members_as_percent_of_their_mean_size": 14.4}, "RPBE-D3 against r²SCAN+rVV10": {"on_each_member's_sign": {"agree": 7, "disagree": 0}, "on_each_pair's_order": {"agree": 19, "disagree": 1, "too_close_to_tell": 1}, "mean_difference": 0.527, "mean_absolute_difference_as_percent_of_the_mean_size": 33.0, "mean_absolute_difference_in_changes_between_members_as_percent_of_their_mean_size": 30.9}, "HSE06-D3 against r²SCAN+rVV10": {"on_each_member's_sign": {"agree": 7, "disagree": 0}, "on_each_pair's_order": {"agree": 20, "disagree": 1}, "mean_difference": -0.19, "mean_absolute_difference_as_percent_of_the_mean_size": 13.1, "mean_absolute_difference_in_changes_between_members_as_percent_of_their_mean_size": 17.7}, "ωB97M-V against r²SCAN+rVV10": {"on_each_member's_sign": {"agree": 7, "disagree": 0}, "on_each_pair's_order": {"agree": 20, "disagree": 0, "too_close_to_tell": 1}, "mean_difference": -0.0643, "mean_absolute_difference_as_percent_of_the_mean_size": 4.4, "mean_absolute_difference_in_changes_between_members_as_percent_of_their_mean_size": 6.7}}}]}